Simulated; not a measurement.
{"material": "P-3m1 Ba₃MgNb₂O₉(11-20) on Fm-3m Mg₂Sn(110)", "family": "junctions of semiconductors and insulators", "design": {"substrate": "Mg2Sn", "film": "Ba3MgNb2O9", "fit": 1}, "method": "One abrupt interface between two stoichiometric slabs in vacuum, at 0 K, with the film strained to the substrate. Each crystal was relaxed beforehand in r²SCAN+rVV10 in VASP. The learned potential PET-MAD ranked its faces and endings, and with D3 chose the arrangement, and but for a ferromagnet set the film's thinning and inner displacements and each slab's far face, which DFT holds as they are. r²SCAN+rVV10 in our DFT code (PAW, 480 eV, dipole correction) relaxed up to 6 Å on each side of the interface, and the same atoms of each slab alone, for up to three pairs of endings. The values are those of the pair with the highest work of separation less what its two cuts cost in the potential. Band edges are those of the unstrained bulk crystals in HSE06, plus any spin–orbit shift from r²SCAN in VASP, lined up by the atoms' potentials in each slab's middle, and followed to the interface along any field there.", "check_against_measurements": {"summary": "The valence offsets were compared with published measurements on 103 pairs, whatever face was measured, and the conduction offsets on 40, many of them derived from measured gaps. They were 0.91 and 0.93 eV off (root mean square). Half of the valence offsets were within 0.38 eV, but 19 missed by over 1 eV, and the worst by 3.9 eV. Sorted afterwards, those with a face that is said to be made neutral by a partly filled plane, or with a warning of a field, did no better than predicting no change, and those with a gap of over 6 eV were about 1.2 eV off. The work and the dipole are unchecked. About a fifth of the library was added after this comparison: most of its magnets, ordered alloys and semimetals, every crystal of over 24 atoms, and those with Pr, Nd or a noble gas.", "properties": {"valence offset": {"bar": "missed, with a mean error in a change of 0.92 eV, against a bar of 0.35 and 1.76 for predicting no change", "least_change_taken_as_resolved": "0.95 eV"}, "conduction offset": {"bar": "missed, with a mean error in a change of 0.70 eV, against a bar of 0.35 and 1.42 for predicting no change", "least_change_taken_as_resolved": "0.95 eV"}}}, "known_limit": "An outer plane is only partly filled on Ba₃MgNb₂O₉(11-20) (which keeps O₃ of a plane of O₆). Such a face's bare levels may be far from a real surface's, and so may the line-up where the crystals hardly bond. The comparison with measurements didn't count these among its partly filled polar planes. Our DFT code often warns that a k-mesh, which is shifted off Γ, lacks the crystal's symmetry. For 107 bulk crystals with that warning, the HSE06 gaps were within 0.1 eV of VASP's. Its effect on the slabs is untested.", "warnings": ["Nothing tests whether the two crystals would react, or whether this interface could be grown. Other faces, endings or oxygen contents can give very different values."], "caution": "Some of these results are doubtful; see the notes after them.", "substrate": {"formula": "Mg2Sn", "space_group": "Fm-3m", "lattice_lengths_A": [6.737, 6.737, 6.737], "face": "(110)", "cells_in_the_ending": 1, "outer_planes_before_relaxing": "Mg₂Sn, Mg₂Sn at 2.4 Å", "hse06_gap_eV": 0.04, "spin_orbit_coupling_included": true, "bare_ionisation_energy_eV": 3.9, "bare_electron_affinity_eV": 3.86}, "film": {"formula": "Ba3MgNb2O9", "space_group": "P-3m1", "lattice_lengths_A": [5.762, 5.762, 7.072], "face": "(11-20)", "cells_in_the_ending": 1, "outer_planes_before_relaxing": "O₃, Ba₃MgNb₂O₃ at 1.4 Å, O₆ at 2.9 Å", "hse06_gap_eV": 4.26, "spin_orbit_coupling_included": true, "bare_ionisation_energy_eV": 7.28, "bare_electron_affinity_eV": 3.02}, "fit": "1 cell of Ba₃MgNb₂O₉(11-20) on 2 of Mg₂Sn(110), with [0001] along [001], in 64.2 Å² and 165 atoms; the film is strained by −4.5% and −4.7% in the plane and +3.1% along its normal", "values": {"valence_offset_eV": -3.8, "conduction_offset_eV": 0.42, "work_of_separation_J_per_m2": 0.97, "shortest_distance_across_A": 1.95, "interface_dipole_eV": -0.43, "alignment": "straddling (type I), with the lower conduction edge in Mg₂Sn and the higher valence edge in Mg₂Sn"}, "standard_errors": {}, "definitions": {"valence_offset_eV": "The film's valence edge less the substrate's.", "conduction_offset_eV": "The film's conduction edge less the substrate's.", "work_of_separation_J_per_m2": "The energy to part the interface into two relaxed slabs, with the film still strained.", "shortest_distance_across_A": "The shortest distance between an atom of the substrate and one of the film.", "interface_dipole_eV": "How far joining raises the film's levels against the substrate's, from where a common vacuum level puts them."}, "search": ["the learned potential PET-MAD, with D3's dispersion, relaxed 32 placings, and has a work of separation of 1.03 J/m² for this one", "Mg₂Sn ends, before relaxing and in one cell of its face, in Mg₂Sn, Mg₂Sn at 2.4 Å", "Ba₃MgNb₂O₉ ends, before relaxing and in one cell of its face, in O₃, Ba₃MgNb₂O₃ at 1.4 Å, O₆ at 2.9 Å"], "other_endings": [], "bonding": "shortest distance across 1.95 Å (O–Mg, the film's atom first); contacts within 1.17 times their covalent radii and 0.7 Å of both atoms' shortest: O–Mg 3.1 per nm² at 1.95–1.96 Å, O–Sn 1.6 per nm² at 2.14 Å, Nb–Sn 1.6 per nm² at 3.39 Å, Ba–Sn 3.1 per nm² at 3.64–3.78 Å, Ba–Mg 3.1 per nm² at 3.71–3.72 Å", "structure": {"cell_A": [[0.0, 6.737, 0.0], [-9.528, 0.0, 0.0], [0.0, 0.0, 57.6]], "symbols": "Mg Mg Sn Mg Mg Sn Mg Mg Sn Mg Mg Sn Mg Mg Sn Mg Mg Sn Mg Mg Sn Mg Mg Sn Mg Mg Sn Mg Mg Sn Mg Mg Sn Mg Mg Sn Mg Mg Sn Mg Mg Sn Mg Mg Sn Mg Mg Sn Mg Mg Sn Mg Mg Sn Mg Mg Sn Mg Mg Sn O O O Ba Ba Ba Mg Nb Nb O O O O O O O O O Ba Ba Ba Mg Nb Nb O O O O O O O O O Ba Ba Ba Mg Nb Nb O O O O O O O O O Ba Ba Ba Mg Nb Nb O O O O O O O O O Ba Ba Ba Mg Nb Nb O O O O O O O O O Ba Ba Ba Mg Nb Nb O O O O O O O O O Ba Ba Ba Mg Nb Nb O O O O O O", "substrate_atoms": 60, "positions_from_the_learned_potential_A": [[-4.76, 4.91, 7.14], [-4.76, 1.83, 7.14], [-2.38, 3.37, 6.85], [-2.38, 1.73, 9.32], [-2.38, 5.0, 9.32], [-4.77, 0.0, 9.35], [-4.76, 5.05, 11.75], [-4.76, 1.68, 11.75], [-2.38, 3.37, 11.75], [-2.38, 1.68, 14.13], [-2.38, 5.05, 14.13], [-4.76, 0.0, 14.13], [-4.76, 5.05, 16.51], [-4.76, 1.68, 16.51], [-2.38, 3.37, 16.51], [-2.38, 1.68, 18.89], [-2.38, 5.05, 18.89], [-4.76, 0.0, 18.89], [-4.76, 5.05, 21.27], [-4.76, 1.68, 21.27], [-2.38, 3.37, 21.27], [-2.38, 1.68, 23.66], [-2.38, 5.05, 23.66], [-4.76, 0.0, 23.66], [-4.77, 5.03, 26.03], [-4.76, 1.84, 25.95], [-2.34, 3.37, 26.04], [-2.18, 1.61, 28.33], [-2.51, 5.15, 28.32], [-4.86, 0.19, 28.2], [-9.53, 4.91, 7.14], [-9.53, 1.83, 7.14], [-7.14, 3.37, 6.85], [-7.15, 1.73, 9.32], [-7.14, 5.0, 9.32], [-0.0, 0.0, 9.35], [0.0, 5.05, 11.75], [0.0, 1.68, 11.75], [-7.15, 3.37, 11.75], [-7.15, 1.68, 14.13], [-7.15, 5.05, 14.13], [0.0, 0.0, 14.13], [0.0, 5.05, 16.51], [0.0, 1.68, 16.51], [-7.15, 3.37, 16.51], [-7.15, 1.68, 18.89], [-7.15, 5.05, 18.89], [0.0, 0.0, 18.89], [0.0, 5.05, 21.27], [0.0, 1.68, 21.27], [-7.15, 3.37, 21.27], [-7.15, 1.68, 23.66], [-7.15, 5.05, 23.66], [0.0, 0.0, 23.66], [-0.01, 5.08, 26.12], [-9.51, 1.58, 26.09], [-7.19, 3.37, 25.91], [-7.25, 1.84, 28.31], [-7.11, 4.94, 28.29], [-9.42, 6.59, 28.62], [-4.96, 0.21, 50.46], [-1.52, 2.24, 50.65], [-3.14, 4.61, 50.75], [-7.12, 6.71, 49.18], [-0.94, 4.55, 49.4], [-3.97, 2.32, 49.68], [-7.18, 3.32, 49.02], [-0.85, 1.34, 49.23], [-4.07, 5.57, 49.53], [-2.32, 0.05, 49.27], [-8.6, 2.12, 49.55], [-5.69, 4.44, 49.49], [-3.24, 4.54, 47.96], [-1.48, 2.37, 47.85], [-9.5, 0.0, 47.88], [-4.83, 6.68, 47.72], [-6.35, 2.18, 47.77], [-8.04, 4.5, 47.8], [-2.42, 6.72, 46.4], [-5.5, 4.49, 46.35], [-8.75, 2.24, 46.23], [-2.43, 3.43, 46.37], [-5.51, 1.18, 46.34], [-8.76, 5.54, 46.32], [-7.18, 6.73, 46.33], [-3.95, 2.22, 46.33], [-0.83, 4.56, 46.3], [-7.97, 4.51, 44.9], [-6.36, 2.22, 44.9], [-4.78, 6.73, 44.85], [-0.02, 6.73, 44.85], [-1.59, 2.22, 44.8], [-3.21, 4.51, 44.79], [-7.16, 0.0, 43.36], [-0.78, 4.5, 43.36], [-4.02, 2.23, 43.36], [-7.16, 3.37, 43.36], [-0.81, 1.21, 43.36], [-3.98, 5.51, 43.36], [-2.4, 6.74, 43.36], [-8.74, 2.22, 43.36], [-5.58, 4.52, 43.36], [-3.2, 4.51, 41.93], [-1.59, 2.22, 41.93], [-0.02, 6.73, 41.88], [-4.78, 6.73, 41.88], [-6.35, 2.22, 41.83], [-7.97, 4.51, 41.82], [-2.4, 0.0, 40.39], [-5.54, 4.5, 40.4], [-8.78, 2.23, 40.4], [-2.4, 3.37, 40.39], [-5.58, 1.21, 40.39], [-8.75, 5.51, 40.39], [-7.16, 6.74, 40.39], [-3.98, 2.22, 40.39], [-0.82, 4.52, 40.39], [-7.97, 4.51, 38.96], [-6.36, 2.22, 38.96], [-4.78, 6.73, 38.91], [-0.02, 6.73, 38.91], [-1.59, 2.22, 38.86], [-3.21, 4.51, 38.85], [-7.16, 0.0, 37.42], [-0.78, 4.5, 37.43], [-4.02, 2.23, 37.43], [-7.16, 3.37, 37.43], [-0.81, 1.21, 37.42], [-3.98, 5.51, 37.42], [-2.4, 6.74, 37.42], [-8.74, 2.22, 37.42], [-5.58, 4.52, 37.42], [-3.2, 4.51, 35.99], [-1.59, 2.22, 36.0], [-0.02, 6.73, 35.94], [-4.78, 6.73, 35.94], [-6.35, 2.22, 35.89], [-7.97, 4.51, 35.89], [-2.4, 6.73, 34.45], [-5.53, 4.49, 34.48], [-8.77, 2.24, 34.51], [-2.41, 3.39, 34.47], [-5.54, 1.19, 34.48], [-8.76, 5.54, 34.48], [-7.17, 6.74, 34.45], [-3.97, 2.22, 34.43], [-0.82, 4.53, 34.44], [-8.0, 4.52, 33.0], [-6.36, 2.18, 33.01], [-4.78, 6.7, 33.03], [-9.52, 0.0, 32.91], [-1.55, 2.26, 32.91], [-3.2, 4.5, 32.91], [-7.15, 6.72, 31.58], [-0.81, 4.5, 31.46], [-4.03, 2.27, 31.44], [-7.17, 3.35, 31.67], [-0.85, 1.25, 31.49], [-4.0, 5.52, 31.45], [-2.34, 6.72, 31.59], [-8.71, 2.19, 31.4], [-5.6, 4.47, 31.48], [-3.13, 4.58, 30.07], [-1.7, 2.23, 30.11], [-4.87, 0.15, 30.31]], "relaxed_positions_A": [[-4.76, 4.91, 7.14], [-4.76, 1.83, 7.14], [-2.38, 3.37, 6.85], [-2.38, 1.73, 9.32], [-2.38, 5.0, 9.32], [-4.77, 0.0, 9.35], [-4.76, 5.05, 11.75], [-4.76, 1.68, 11.75], [-2.38, 3.37, 11.75], [-2.38, 1.68, 14.13], [-2.38, 5.05, 14.13], [-4.76, 0.0, 14.13], [-4.76, 5.05, 16.51], [-4.76, 1.68, 16.51], [-2.38, 3.37, 16.51], [-2.38, 1.68, 18.89], [-2.38, 5.05, 18.89], [-4.76, 0.0, 18.89], [-4.76, 5.05, 21.27], [-4.76, 1.68, 21.27], [-2.38, 3.37, 21.27], [-2.38, 1.68, 23.66], [-2.38, 5.05, 23.66], [-4.76, 0.0, 23.66], [-4.8, 5.0, 26.03], [-4.78, 1.86, 25.94], [-2.34, 3.38, 26.05], [-2.19, 1.6, 28.34], [-2.55, 5.17, 28.33], [-4.94, 0.19, 28.25], [-9.53, 4.91, 7.14], [-9.53, 1.83, 7.14], [-7.14, 3.37, 6.85], [-7.15, 1.73, 9.32], [-7.14, 5.0, 9.32], [-0.0, 0.0, 9.35], [0.0, 5.05, 11.75], [0.0, 1.68, 11.75], [-7.15, 3.37, 11.75], [-7.15, 1.68, 14.13], [-7.15, 5.05, 14.13], [0.0, 0.0, 14.13], [0.0, 5.05, 16.51], [0.0, 1.68, 16.51], [-7.15, 3.37, 16.51], [-7.15, 1.68, 18.89], [-7.15, 5.05, 18.89], [0.0, 0.0, 18.89], [0.0, 5.05, 21.27], [0.0, 1.68, 21.27], [-7.15, 3.37, 21.27], [-7.15, 1.68, 23.66], [-7.15, 5.05, 23.66], [0.0, 0.0, 23.66], [0.01, 5.07, 26.09], [-9.49, 1.58, 26.09], [-7.19, 3.36, 25.93], [-7.31, 1.89, 28.42], [-7.1, 4.87, 28.37], [-9.44, 6.56, 28.6], [-4.95, 0.21, 50.5], [-1.51, 2.24, 50.69], [-3.13, 4.61, 50.78], [-7.11, 6.72, 49.22], [-0.92, 4.56, 49.44], [-3.96, 2.33, 49.72], [-7.17, 3.33, 49.06], [-0.84, 1.35, 49.27], [-4.06, 5.58, 49.57], [-2.31, 0.05, 49.31], [-8.59, 2.12, 49.59], [-5.68, 4.45, 49.52], [-3.23, 4.55, 48.0], [-1.46, 2.38, 47.89], [-9.49, 0.01, 47.91], [-4.82, 6.69, 47.76], [-6.34, 2.18, 47.81], [-8.03, 4.51, 47.83], [-2.41, 6.73, 46.44], [-5.48, 4.49, 46.39], [-8.74, 2.25, 46.26], [-2.41, 3.44, 46.41], [-5.5, 1.19, 46.38], [-8.75, 5.54, 46.35], [-7.17, 6.74, 46.37], [-3.94, 2.22, 46.37], [-0.82, 4.56, 46.34], [-7.96, 4.52, 44.94], [-6.34, 2.22, 44.94], [-4.77, 6.74, 44.89], [-0.01, 6.74, 44.88], [-1.58, 2.22, 44.83], [-3.2, 4.52, 44.83], [-7.15, 0.01, 43.4], [-0.77, 4.5, 43.4], [-4.01, 2.24, 43.4], [-7.15, 3.37, 43.4], [-0.8, 1.22, 43.4], [-3.97, 5.52, 43.4], [-2.39, 6.74, 43.4], [-8.73, 2.22, 43.4], [-5.57, 4.52, 43.4], [-3.19, 4.52, 41.97], [-1.58, 2.22, 41.97], [-0.0, 6.74, 41.92], [-4.77, 6.74, 41.91], [-6.34, 2.22, 41.87], [-7.96, 4.52, 41.86], [-2.39, 0.01, 40.43], [-5.53, 4.5, 40.43], [-8.77, 2.24, 40.43], [-2.39, 3.37, 40.43], [-5.56, 1.22, 40.43], [-8.74, 5.52, 40.43], [-7.15, 6.74, 40.43], [-3.97, 2.22, 40.43], [-0.8, 4.52, 40.43], [-7.96, 4.52, 39.0], [-6.34, 2.22, 39.0], [-4.77, 6.74, 38.95], [-0.01, 6.74, 38.94], [-1.58, 2.22, 38.9], [-3.2, 4.52, 38.89], [-7.15, 0.01, 37.46], [-0.77, 4.5, 37.46], [-4.01, 2.24, 37.46], [-7.15, 3.37, 37.46], [-0.8, 1.22, 37.46], [-3.97, 5.52, 37.46], [-2.39, 6.74, 37.46], [-8.73, 2.22, 37.46], [-5.57, 4.52, 37.46], [-3.19, 4.52, 36.03], [-1.58, 2.22, 36.03], [-0.0, 6.74, 35.98], [-4.77, 6.74, 35.98], [-6.34, 2.22, 35.93], [-7.96, 4.52, 35.92], [-2.39, 6.73, 34.47], [-5.52, 4.49, 34.49], [-8.77, 2.24, 34.51], [-2.39, 3.39, 34.5], [-5.54, 1.2, 34.5], [-8.75, 5.53, 34.5], [-7.16, 6.73, 34.5], [-3.96, 2.23, 34.48], [-0.8, 4.52, 34.5], [-7.99, 4.52, 33.03], [-6.35, 2.18, 33.04], [-4.76, 6.72, 33.1], [-9.51, 0.0, 32.98], [-1.55, 2.26, 32.95], [-3.17, 4.52, 32.96], [-7.14, 6.72, 31.6], [-0.79, 4.52, 31.48], [-4.01, 2.29, 31.49], [-7.15, 3.35, 31.65], [-0.85, 1.28, 31.52], [-3.98, 5.53, 31.49], [-2.33, 6.73, 31.64], [-8.72, 2.18, 31.48], [-5.58, 4.5, 31.59], [-3.13, 4.59, 30.09], [-1.7, 2.22, 30.13], [-4.84, 0.17, 30.39]], "largest_force_eV_per_A": 0.029}, "notes_on_the_results": {"warnings": ["r²SCAN all but closes Mg₂Sn's gap, so its edges are less sure.", "In the slab of Ba₃MgNb₂O₉, the elements' potentials have shifted from the bulk's by amounts that differ by 0.51 eV, and their mean places its edges."]}, "run_times": ["structure search with the learned potential PET-MAD and D3 (165 atoms): 322 s on 16 vCPUs (AMD EPYC).", "r²SCAN+rVV10 potentials and edges of a bulk crystal in our DFT code, 2 runs (3 to 15 atoms): 4 to 8 s each on 16 vCPUs (AMD EPYC).", "HSE06 band edges of a bulk crystal in our DFT code, 2 runs (3 to 15 atoms): 6 to 10 s each on 16 vCPUs (AMD EPYC).", "r²SCAN+rVV10 relaxation of a slab in our DFT code, 3 runs (60 to 165 atoms): 156 to 617 s each on 16 vCPUs (AMD EPYC, Intel Xeon).", "r²SCAN+rVV10 single point of a slab in our DFT code, 3 runs (60 to 165 atoms): 58 to 283 s each on 16 vCPUs (AMD EPYC, Intel Xeon)."]}